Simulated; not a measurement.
{"formula": "Na3TmI6", "space_group": "C2", "property": "effective masses", "method": {"name": "r²SCAN+rVV10 without spin–orbit coupling or phonons, as the bare bands' conductivity masses, averaged over each edge's carriers at 300 K", "program": "Our DFT code and BoltzTraP2 26.3.1", "known_error": "We have no test with 4f electrons in the core, and in our tests against HSE06 with spin–orbit coupling, r²SCAN's mean masses were 8% off for the electrons of 12 semiconductors and 13% off for the holes of nine, which were mostly too light."}, "notes": ["A carrier's mass is the harmonic mean over directions.", "The distance to the next band is the least at one k-point, among the states within 0.1 eV of the edge.", "Spin–orbit coupling on its heavy atoms can change the masses markedly.", "Real 4f levels, which are left out, can lie within the gap, and then take the place of a band edge.", "Coordinates of k are in the reciprocal axes of the conventional cell.", "The remaining notes are on the crystal's structure and ground state.", "Tm is calculated as trivalent, with its 4f electrons held in the core, so their moment and levels are left out. Its PAW file is pslibrary's, regenerated with an added f projector that was set by agreement with VASP.", "Tm's empty 4f level may really lie below the conduction band, and narrow the gap.", "The gap in r²SCAN+rVV10 is usually too narrow, unless a real 4f level lies inside it.", "With spin–orbit coupling a gap in r²SCAN+rVV10 is usually too narrow, so it needn't be nearer the real one than the gap without.", "The ground state's values with spin–orbit coupling are our DFT code's without it, plus the changes that VASP finds in r²SCAN, since our DFT code can't add it with our PAW files that hold 4f electrons in the core."], "caution": "The crystal's structure or ground state is in some doubt; see the notes after the results.", "values": {"electron_mass_mₑ": 1.3, "electron_masses_by_direction_mₑ": {"at 14° from the normal to the bc plane": 1.1, "across that direction": 1.4}, "electron_density_of_states_mass_mₑ": 2.4, "effective_density_of_conduction_states_at_300_K_per_cm3": 9.6e+19, "conduction_bottom_at": "zone-boundary point k = (0, 1, 0)", "distance_to_the_next_conduction_band_eV": 0.09, "hole_mass_mₑ": 1.7, "hole_masses_by_direction_mₑ": {"at 4° from the normal to the ab plane": 0.94, "at 4° from a": 2.5, "along b": 3.4}, "hole_density_of_states_mass_mₑ": 2.8, "effective_density_of_valence_states_at_300_K_per_cm3": 1.2e+20, "valence_top_at": "Γ", "distance_to_the_next_valence_band_eV": 0.0}, "structure": {"cell": {"a": 7.726, "b": 13.296, "c": 7.668, "beta": 110.12}, "sites": [["Na", "2a", 0, 0, 0], ["Na", "2a", 0, 0.3353, 0], ["Na", "2b", 0, 0.8394, 0.5], ["Tm", "2a", 0, 0.6672, 0], ["I", "4c", 0.242, 0.8249, 0.2457], ["I", "4c", 0.2341, 0.6673, 0.7596], ["I", "4c", 0.2413, 0.5098, 0.2455]], "relaxed_in": "r²SCAN+rVV10", "starting_structure": "a guess, made by putting other elements into another crystal's structure, and relaxing or resizing it with learned potentials"}, "ground_state": {"method": "r²SCAN+rVV10", "program": "our DFT code", "energy_above_hull_meV_per_atom": 11, "magnetic_order_without_4f_moments": "none"}, "notes_on_the_results": {"notes": ["The remaining notes are on the crystal's structure and ground state.", "The ground state's band edges weren't searched for again with spin–orbit coupling, so its gap with that may be too wide."]}, "run_times": {"this_property": ["Our DFT code, r²SCAN+rVV10 single point with band energies, 6 runs (10 atoms, 3×3×3 k-mesh): from 12 s (bands at 46 k-points) to 46 s (bands at 320 k-points) on 16 vCPUs, summing to 2.8 min.", "BoltzTraP2, band interpolation and Boltzmann transport (10 atoms, 8 bands, 617 irreducible k-points): 39 s on 4 vCPUs (AMD EPYC).", "Together these used 47 vCPU-minutes."]}}